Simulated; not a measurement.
{"formula": "CdP15", "space_group": "P-1", "property": "plasma frequency and Fermi velocity", "method": {"name": "r²SCAN+rVV10", "program": "The DFT code and BoltzTraP2 26.3.1", "known_error": "In our tests on 28 metals, its plasma frequencies missed the measured ones by 13% in the median and were mostly too high, most of all in the magnets Fe and FeSn, at 1.7 and 2.6 times the measured."}, "notes": ["BoltzTraP2 interpolated the bands from 501 irreducible k-points. The sums over the Fermi surface are at 300 K, without spin–orbit coupling. The plasma frequency is Drude's, unscreened. All electrons are taken to have one mean free path λ, which isn't calculated. Correlations that make electrons heavier are left out."], "caution": "The crystal's structure or ground state is in some doubt; see the notes after the results.", "values": {"plasma_frequency_eV": 1.12, "rms_fermi_velocity_1e5_m_per_s": 1.84, "resistivity_times_mean_free_path_1e-16_ohm_m2": 83.0, "lowest_plasma_frequency_eV": 0.89, "highest_plasma_frequency_eV": 1.35, "resistivity_times_mean_free_path_along_best_axis_1e-16_ohm_m2": 64.1, "resistivity_times_mean_free_path_along_worst_axis_1e-16_ohm_m2": 112}, "structure": {"cell": {"a": 7.021, "b": 9.038, "c": 11.041, "alpha": 100.28, "beta": 99.5, "gamma": 106.57}, "sites": [["Cd", "2i", 0.1948, 0.2738, 0.5125], ["P", "2i", 0.0681, 0.4534, 0.2316], ["P", "2i", 0.0428, 0.8426, 0.3413], ["P", "2i", 0.1079, 0.2444, 0.8643], ["P", "2i", 0.1165, 0.6507, 0.6416], ["P", "2i", 0.1746, 0.8249, 0.0675], ["P", "2i", 0.1683, 0.502, 0.909], ["P", "2i", 0.2031, 0.0749, 0.1416], ["P", "2i", 0.2534, 0.689, 0.3519], ["P", "2i", 0.2631, 0.0715, 0.3481], ["P", "2i", 0.2623, 0.8857, 0.7754], ["P", "2i", 0.3768, 0.5595, 0.6394], ["P", "2i", 0.4227, 0.7738, 0.214], ["P", "2i", 0.4542, 0.5768, 0.842], ["P", "2i", 0.4254, 1, 0.6468], ["P", "2i", 0.4954, 0.1665, 0.0892]], "relaxed_in": "r²SCAN+rVV10", "starting_structure": "a guess, made by putting other elements into another crystal's structure, and relaxing or resizing it with learned potentials"}, "ground_state": {"method": "r²SCAN+rVV10", "program": "dft", "energy_above_hull_meV_per_atom": 58, "magnetic_order": "none"}, "notes_on_the_results": {"notes": ["The plasma frequency is 1.35 eV at 14° from a, 1.08 at 12° from c and 0.89 at 12° from the normal to the ac plane, with a root mean square of 1.12. On their own k-mesh, these sums have 0.29 states per eV and atom at the Fermi level.", "The resistivity times λ is 64.1 × 10⁻¹⁶ Ω m² at 7° from the normal to the bc plane, 86.0 at 2° from [01−1] and 112 at 13° from [011], with a harmonic mean of 83.0.", "The remaining notes are on the crystal's structure and ground state.", "The crystal's relaxation moved far from the starting structure.", "The ground state's Fermi level lies about 0.6 eV above a gap of about 0.9 eV, with 2 electrons between them for every 32 atoms."]}, "run_times": {"this_property": ["r²SCAN+rVV10 single point with band energies, 5 runs (32 atoms, 80 k-points): from 38 s (bands at 182 k-points) to 2.7 min (bands at 320 k-points) on 16 vCPUs, summing to 6.4 min.", "BoltzTraP2, band interpolation and Boltzmann transport, 3 runs (32 atoms, 5 bands): from 2 s (68 irreducible k-points) to 2 s (501 irreducible k-points) on 4 vCPUs (AMD EPYC), summing to 6 s.", "Together these used 1.7 vCPU-hours."]}}